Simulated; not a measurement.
{"solid": "Ti6O11", "about": "A crystal that was tested as a rival to conductors in their atomic layer deposition. It may be unstable, or no solid at these temperatures. It was relaxed from 2 structures of databases, of which the lowest goes on, with no shaking. No other forms were searched, so this needn't be the lowest or the usual one.", "method": "Plane-wave PAW DFT, with no Hubbard U or spin–orbit coupling. rev-vdW-DF2 made the structures, and the other functionals are single points on those. Each energy had a search for lower electronic states, and is extrapolated to no smearing. optB88-vdW is close kin to rev-vdW-DF2, so their agreement shows little, and RPBE has no dispersion, which leaves layered and molecular crystals strained or unbound. Every functional's thermal terms come from rev-vdW-DF2's harmonic phonons (by phonopy), at a fixed volume, with no electronic, magnetic or configurational entropy. Melting, sublimation and other changes of phase are ignored.", "lab_check": "This sort of solid hasn't been checked against measurements here.", "formation_in_eV_an_atom": {"from": "solid Ti and O₂ as an ideal gas at 1 bar", "static_energy": {"rev-vdW-DF2": -3.179, "r²SCAN+rVV10": -3.351, "optB88-vdW": -3.277, "RPBE": -2.8}, "agreement_on_that": "The methods agree on the sign, and range over 0.55 eV an atom, or 17% of their mean.", "enthalpy_at_298_K": {"rev-vdW-DF2": -3.172, "r²SCAN+rVV10": -3.343, "optB88-vdW": -3.269, "RPBE": -2.792}, "free_energy_at_200_°C": {"rev-vdW-DF2": -2.883, "r²SCAN+rVV10": -3.055, "optB88-vdW": -2.981, "RPBE": -2.503}, "free_energy_at_300_°C": {"rev-vdW-DF2": -2.824, "r²SCAN+rVV10": -2.995, "optB88-vdW": -2.921, "RPBE": -2.444}, "free_energy_at_400_°C": {"rev-vdW-DF2": -2.765, "r²SCAN+rVV10": -2.937, "optB88-vdW": -2.863, "RPBE": -2.385}}, "in_rev-vdW-DF2": {"space_group": "P-1 (2)", "volume_in_Å³_an_atom": 10.55, "shortest_distances_in_Å": {"O–O": 2.583, "O–Ti": 1.851, "Ti–Ti": 2.816}, "structure": {"cell": {"a_Å": 5.547, "b_Å": 7.141, "c_Å": 9.722, "alpha": 90.066, "beta": 79.812, "gamma": 71.517}, "fractional_positions": "Ti 0.2284 0.3632 0.9117; Ti 0.7716 0.6368 0.0883; Ti 0.2325 0.8579 0.9177; Ti 0.7675 0.1421 0.0823; Ti 0.6917 0.5722 0.7411; Ti 0.3083 0.4278 0.2589; Ti 0.6873 0.0751 0.7430; Ti 0.3127 0.9249 0.2570; Ti 0.1816 0.3027 0.5603; Ti 0.8184 0.6973 0.4397; Ti 0.1790 0.8065 0.5647; Ti 0.8210 0.1935 0.4353; O 0.0981 0.6419 0.9775; O 0.9019 0.3581 0.0225; O 0.5931 0.6987 0.9245; O 0.4069 0.3013 0.0755; O 0.8802 0.0136 0.8922; O 0.1198 0.9864 0.1078; O 0.3632 0.0786 0.8493; O 0.6368 0.9214 0.1507; O 0.5701 0.3568 0.7961; O 0.4299 0.6432 0.2039; O 0.0584 0.4296 0.7431; O 0.9416 0.5704 0.2569; O 0.3353 0.7390 0.7188; O 0.6647 0.2610 0.2812; O 0.8142 0.7989 0.6459; O 0.1858 0.2011 0.3541; O 0.4722 0.8303 0.4343; O 0.0150 0.0944 0.6099; O 0.5278 0.1697 0.5657; O 0.7882 0.4553 0.5335; O 0.2118 0.5447 0.4665; O 0.9850 0.9056 0.3901"}, "other_forms": [{"space_group": "C2/m (12)", "higher_by_eV_an_atom": 0.01}], "phonons": {"atoms_in_the_supercell": 102, "highest_in_cm⁻¹_with_no_LO–TO_splitting": 640, "zero_point_energy_in_eV_an_atom": 0.065, "entropy_at_298_K_in_J/K_a_mole_of_formula_units": 306.8}}, "moments_in_μB": {"rev-vdW-DF2": {"largest_on_an_atom": 0.25, "net_a_formula_unit": 0.77}, "r²SCAN+rVV10": {"largest_on_an_atom": 0.37, "net_a_formula_unit": 2.0}, "optB88-vdW": {"largest_on_an_atom": 0.26, "net_a_formula_unit": 0.82}, "RPBE": {"largest_on_an_atom": 0.29, "net_a_formula_unit": 0.96}}, "doubts": ["Only collinear magnetic orders that fit this cell were searched. Without a U these functionals describe such a salt's open d shells poorly.", "Some of these results are doubtful; see the notes after them."], "notes_on_the_results": {"doubts": ["0.8% of its modes are imaginary, down to 123i cm⁻¹, so either this structure would distort or the supercell or its k-mesh is too small. They count as 50 cm⁻¹, which makes its entropy doubtful.", "The phonons' undisplaced supercell has forces of up to 0.10 eV/Å, so its k-mesh is too coarse or its electronic state is another, and its thermal terms are doubtful.", "In r²SCAN+rVV10 the search couldn't confirm that its electronic state is the lowest.", "In RPBE the search couldn't confirm that its electronic state is the lowest."]}, "run_times": ["rev-vdW-DF2 relaxation of a crystal, 2 runs (34 atoms): 16 to 26 s each on 16 vCPUs (AMD EPYC).", "rev-vdW-DF2 single point, with a search for lower electronic states, 2 runs (34 atoms): 52 to 93 s each on 16 vCPUs (AMD EPYC).", "r²SCAN+rVV10 single point, with a search for lower electronic states (34 atoms): 204 s on 16 vCPUs (AMD EPYC).", "optB88-vdW single point, with a search for lower electronic states (34 atoms): 58 s on 16 vCPUs (AMD EPYC).", "RPBE single point, with a search for lower electronic states (34 atoms): 57 s on 16 vCPUs (AMD EPYC).", "rev-vdW-DF2 forces for phonopy's finite displacements, in the DFT code (102 atoms): 2,250 s on 16 vCPUs (AMD EPYC)."]}